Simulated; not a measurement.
{"material": "Fm-3m Ir₂P(110) on F-43m BP(110)", "family": "metals on semiconductors and insulators", "design": {"substrate": "BP", "film": "Ir2P", "fit": 1}, "method": "One abrupt interface between two stoichiometric slabs in vacuum, at 0 K, with the film strained to the substrate. Indices are on the axes of each space group's standard setting. Each crystal was relaxed beforehand in r²SCAN+rVV10 in VASP. The learned potential PET-MAD ranked its faces and endings, and with D3 chose the arrangement, and but for magnetic metals and some other magnets set the film's thinning and inner displacements and each slab's far face, which DFT holds as they are. r²SCAN+rVV10 in our DFT code (PAW, 480 eV, dipole correction) relaxed up to 6 Å on each side of the interface, and the same atoms of each slab alone, for up to three pairs of endings. The values are those of the pair with the highest work of separation less the cost of its two cuts, which is the potential's less what the bare slabs gain in DFT. Band edges are those of the unstrained bulk crystals in HSE06, plus any spin–orbit shift from r²SCAN in VASP, lined up by the atoms' potentials in each slab's middle, and followed to the interface along any field there.", "check_against_measurements": {"summary": "The barriers were compared with published measurements on 249 pairs, whatever face was measured and with a pair's two barriers related by its measured gap, and were 0.45 eV off for electrons and 0.53 for holes (root mean square), with the largest misses on wide gaps. Their differences between two substrates under one metal beat predicting none, though for electrons only narrowly without the gaps of over 5 eV, but those between two metals on one substrate didn't: they were 0.44 eV off against 0.38, though 70% of those measured at 0.2 eV or more had the right sign. The works were compared with those of 62 pairs, mostly from liquid drops on ceramics or glass and then raised by 28% (the median by which the solid metals' calculated surface energies exceed their liquids' measured surface tensions), and were 0.76 J/m² too high on average, most of all on nitrides, SiC and diamond, and their differences were worse than predicting none (1.04 against 0.54 J/m²). The dipole is unchecked. Where two metals' barriers were calculated to differ by 0.65 eV or more, the measured difference was typically a third of that, so a ranking of metals is the calculation's, and may not hold in real contacts. The 25 electron barriers that were calculated at 0.6 eV or less, with 1.5 eV or more for holes, were 0.5 eV too low on average. About a fifth of the library was added after this comparison: most of its magnets, ordered alloys and semimetals, every crystal of over 24 atoms, and those with Pr, Nd or a noble gas. Eleven electron barriers with those metals, seven of them Cr's, were then 0.77 eV off, or 0.43 without Cr on BN, which was 2.2 eV too low. Three more were stopped unfinished.", "properties": {"electron barrier": {"bar": "missed, with an error in a change of substrate of 0.63 eV, against a bar of 0.40 and 1.31 for predicting no change", "least_change_taken_as_resolved": "0.65 eV"}, "hole barrier": {"bar": "missed, with an error in a change of substrate of 0.80 eV, against a bar of 0.40 and 1.71 for predicting no change", "least_change_taken_as_resolved": "0.8 eV"}}, "failed": {"a barrier's change between two metals on one substrate": "an error of 0.44 eV, against a bar of 0.40 and 0.38 for predicting no change", "work of separation": "an error in a change of 1.04 J/m², against a bar of 0.45 and 0.54 for predicting no change"}}, "known_limit": "Against measurements of liquid metals on crystals with a gap, this method's works of separation did worse than predicting no change. They are those of ideal, clean faces, and can be many times the measured ones, above all on diamond, SiC and nitrides. Our DFT code often warns that a k-mesh, which is shifted off Γ, lacks the crystal's symmetry. For 107 bulk crystals with that warning, the HSE06 gaps were within 0.1 eV of VASP's. Its effect on the slabs is untested.", "warnings": ["Nothing tests how far the two crystals would react in time, or whether this interface could be grown. Other faces, endings or oxygen contents can give very different values."], "caution": "Some of these results are doubtful; see the notes after them.", "substrate": {"formula": "BP", "space_group": "F-43m", "lattice_lengths_A": [4.527, 4.527, 4.527], "face": "(110)", "cells_in_the_ending": 1, "outer_planes_before_relaxing": "BP, BP at 1.6 Å", "on_the_relaxed_bare_face": "each element's outermost atom lies at a depth of 0.0 Å for P and 0.5 Å for B", "hse06_gap_eV": 1.95, "r2scan_rvv10_gap_without_spin_orbit_coupling_eV": 1.38, "spin_orbit_coupling_included": false, "bare_ionisation_energy_eV": 6.09, "bare_electron_affinity_eV": 4.14}, "film": {"formula": "Ir2P", "space_group": "Fm-3m", "lattice_lengths_A": [5.531, 5.531, 5.531], "face": "(110)", "cells_in_the_ending": 1, "outer_planes_before_relaxing": "Ir₂P, Ir₂P at 2.0 Å", "on_the_relaxed_bare_face": "each element's outermost atom lies at a depth of 0.0 Å for P and 0.0 Å for Ir", "note": "The lattice lengths are the unstrained crystal's, and the bare levels the strained film's.", "bare_work_function_eV": 5.13}, "fit": "2 cells of Ir₂P(110) on 3 of BP(110), with [001] along [1-1-2], in 43.5 Å² and 120 atoms; the film is strained by +0.2% and +0.2% in the plane and −0.1% along its normal", "values": {"electron_barrier_eV": 0.96, "hole_barrier_eV": 0.99, "work_of_separation_J_per_m2": 2.86, "shortest_distance_across_A": 2.0, "interface_dipole_eV": 0.04}, "standard_errors": {}, "definitions": {"electron_barrier_eV": "The substrate's conduction edge less the Fermi level.", "hole_barrier_eV": "The Fermi level less the substrate's valence edge.", "work_of_separation_J_per_m2": "The energy to part the interface into two relaxed slabs, with the film still strained.", "shortest_distance_across_A": "The shortest distance between an atom of the substrate and one of the film.", "interface_dipole_eV": "How far joining raises the film's levels against the substrate's, from where a common vacuum level puts them."}, "search": ["the learned potential PET-MAD, with D3's dispersion, relaxed 32 placings, and has a work of separation of 2.93 J/m² for this one", "BP ends, before relaxing and in one cell of its face, in BP, BP at 1.6 Å", "Ir₂P ends, before relaxing and in one cell of its face, in Ir₂P, Ir₂P at 2.0 Å"], "other_endings": [], "bonding": "shortest distance across 2.00 Å (Ir–B, the film's atom first); contacts within 1.17 times their covalent radii and 0.7 Å of both atoms' shortest: Ir–B 9.2 per nm² at 2.00–2.35 Å, Ir–P 11.5 per nm² at 2.29–2.42 Å", "structure": {"cell_A": [[3.201, 4.527, 0.0], [-6.402, 4.527, 0.0], [0.0, 0.0, 46.08]], "symbols": "B P B P B P B P B P B P B P B P B P B P B P B P B P B P B P B P B P B P B P B P B P B P B P B P B P B P B P B P B P B P B P B P B P B P B P B P B P B P B P B P B P B P Ir Ir P Ir Ir P Ir Ir P Ir Ir P Ir Ir P Ir Ir P Ir Ir P Ir Ir P Ir Ir P Ir Ir P Ir Ir P Ir Ir P", "substrate_atoms": 84, "positions_from_the_learned_potential_A": [[-1.6, 6.56, 7.21], [-3.2, 5.61, 6.73], [-3.2, 4.53, 8.45], [-4.8, 3.43, 8.48], [-1.6, 6.79, 10.09], [-3.2, 5.66, 10.07], [-3.2, 4.53, 11.68], [-1.6, 7.92, 11.68], [-1.6, 6.79, 13.28], [-3.2, 5.66, 13.28], [-3.2, 4.53, 14.88], [-4.8, 3.4, 14.88], [-1.6, 6.79, 16.48], [-3.2, 5.66, 16.48], [-3.2, 4.53, 18.08], [-4.8, 3.4, 18.08], [-1.6, 6.79, 19.68], [-3.2, 5.66, 19.68], [-3.2, 4.53, 21.28], [-4.8, 3.4, 21.28], [-1.6, 6.79, 22.86], [-3.2, 5.66, 22.86], [-3.2, 4.52, 24.44], [-4.8, 3.4, 24.44], [-1.59, 6.74, 25.99], [-3.19, 5.67, 26.01], [-3.25, 4.63, 27.6], [-4.79, 3.45, 27.43], [-4.8, 6.56, 7.21], [0.0, 1.09, 6.73], [0.0, 0.0, 8.45], [1.6, 3.43, 8.48], [-4.8, 6.79, 10.09], [0.0, 1.13, 10.07], [0.0, 0.0, 11.68], [1.6, 3.4, 11.68], [1.6, 2.26, 13.28], [-0.0, 1.13, 13.28], [0.0, 0.0, 14.88], [1.6, 3.4, 14.88], [1.6, 2.26, 16.48], [-0.0, 1.13, 16.48], [0.0, 0.0, 18.08], [1.6, 3.4, 18.08], [1.6, 2.26, 19.68], [-0.0, 1.13, 19.68], [0.0, 0.0, 21.28], [1.6, 3.4, 21.28], [1.59, 2.26, 22.89], [-0.01, 1.12, 22.9], [3.18, 4.52, 24.51], [1.59, 3.37, 24.51], [-4.84, 6.73, 26.1], [-0.06, 1.12, 26.15], [-3.25, 8.85, 27.58], [1.75, 3.03, 27.87], [-1.6, 2.03, 7.21], [0.0, 5.61, 6.73], [0.0, 4.53, 8.45], [-1.6, 3.43, 8.48], [-1.6, 2.26, 10.09], [0.0, 5.66, 10.07], [-0.0, 4.53, 11.68], [-1.6, 3.4, 11.68], [-1.6, 2.26, 13.28], [-0.0, 5.66, 13.28], [-0.0, 4.53, 14.88], [-1.6, 3.4, 14.88], [-1.6, 2.26, 16.48], [-0.0, 5.66, 16.48], [-0.0, 4.53, 18.08], [-1.6, 3.4, 18.08], [-1.6, 2.26, 19.68], [-0.0, 5.66, 19.68], [-0.0, 4.53, 21.28], [-1.6, 3.4, 21.28], [-1.59, 2.27, 22.88], [0.01, 5.67, 22.89], [0.02, 4.52, 24.49], [-1.59, 3.42, 24.46], [-1.59, 2.32, 26.04], [0.04, 5.7, 26.06], [0.21, 5.23, 27.92], [-1.77, 3.33, 27.72], [2.48, 4.75, 39.33], [-2.34, 4.71, 39.33], [-3.13, 6.99, 39.35], [-3.93, 5.86, 37.41], [-2.33, 8.12, 37.41], [-3.13, 3.59, 37.45], [-0.73, 6.99, 35.48], [0.87, 2.46, 35.48], [-3.14, 6.99, 35.47], [-3.94, 5.84, 33.52], [-2.35, 8.12, 33.52], [-3.13, 3.59, 33.57], [-0.76, 6.95, 31.64], [-2.3, 4.74, 31.57], [-3.16, 6.99, 31.59], [-3.9, 5.86, 29.4], [-2.37, 8.12, 29.6], [-3.32, 3.67, 29.91], [-0.72, 7.01, 39.33], [0.86, 2.45, 39.33], [0.07, 4.73, 39.35], [-0.73, 3.59, 37.41], [0.87, 5.86, 37.41], [0.07, 1.33, 37.45], [2.47, 4.73, 35.48], [-2.33, 4.72, 35.48], [0.07, 4.73, 35.47], [-0.73, 3.59, 33.52], [0.87, 5.86, 33.54], [0.06, 1.33, 33.55], [2.45, 4.78, 31.56], [0.92, 2.5, 31.56], [0.09, 4.72, 31.58], [-0.08, 3.73, 29.21], [-2.15, 1.77, 29.43], [0.17, 1.3, 29.73]], "relaxed_positions_A": [[-1.6, 6.56, 7.21], [-3.2, 5.61, 6.73], [-3.2, 4.53, 8.45], [-4.8, 3.43, 8.48], [-1.6, 6.79, 10.09], [-3.2, 5.66, 10.07], [-3.2, 4.53, 11.68], [-1.6, 7.92, 11.68], [-1.6, 6.79, 13.28], [-3.2, 5.66, 13.28], [-3.2, 4.53, 14.88], [-4.8, 3.4, 14.88], [-1.6, 6.79, 16.48], [-3.2, 5.66, 16.48], [-3.2, 4.53, 18.08], [-4.8, 3.4, 18.08], [-1.6, 6.79, 19.68], [-3.2, 5.66, 19.68], [-3.2, 4.53, 21.28], [-4.8, 3.4, 21.28], [-1.61, 6.79, 22.87], [-3.21, 5.66, 22.87], [-3.21, 4.52, 24.44], [-4.81, 3.4, 24.46], [-1.6, 6.74, 26.01], [-3.21, 5.66, 26.01], [-3.26, 4.61, 27.6], [-4.82, 3.44, 27.45], [-4.8, 6.56, 7.21], [0.0, 1.09, 6.73], [0.0, 0.0, 8.45], [1.6, 3.43, 8.48], [-4.8, 6.79, 10.09], [0.0, 1.13, 10.07], [0.0, 0.0, 11.68], [1.6, 3.4, 11.68], [1.6, 2.26, 13.28], [0.0, 1.13, 13.28], [0.0, 0.0, 14.88], [1.6, 3.4, 14.88], [1.6, 2.26, 16.48], [0.0, 1.13, 16.48], [0.0, 0.0, 18.08], [1.6, 3.4, 18.08], [1.6, 2.26, 19.68], [0.0, 1.13, 19.68], [0.0, 0.0, 21.28], [1.6, 3.4, 21.28], [1.59, 2.26, 22.89], [-0.01, 1.12, 22.9], [3.18, 4.52, 24.52], [1.58, 3.38, 24.52], [-4.84, 6.74, 26.11], [-0.05, 1.13, 26.14], [-3.27, 8.88, 27.6], [1.76, 3.03, 27.9], [-1.6, 2.03, 7.21], [0.0, 5.61, 6.73], [0.0, 4.53, 8.45], [-1.6, 3.43, 8.48], [-1.6, 2.26, 10.09], [0.0, 5.66, 10.07], [0.0, 4.53, 11.68], [-1.6, 3.4, 11.68], [-1.6, 2.26, 13.28], [0.0, 5.66, 13.28], [0.0, 4.53, 14.88], [-1.6, 3.4, 14.88], [-1.6, 2.26, 16.48], [0.0, 5.66, 16.48], [0.0, 4.53, 18.08], [-1.6, 3.4, 18.08], [-1.6, 2.26, 19.68], [0.0, 5.66, 19.68], [0.0, 4.53, 21.28], [-1.6, 3.4, 21.28], [-1.59, 2.27, 22.88], [0.01, 5.67, 22.89], [0.01, 4.52, 24.5], [-1.59, 3.42, 24.47], [-1.59, 2.33, 26.06], [0.04, 5.7, 26.08], [0.21, 5.21, 27.95], [-1.8, 3.32, 27.73], [2.52, 4.74, 39.38], [-2.31, 4.71, 39.38], [-3.1, 6.99, 39.4], [-3.9, 5.85, 37.47], [-2.3, 8.12, 37.46], [-3.1, 3.59, 37.5], [-0.7, 6.99, 35.54], [0.9, 2.46, 35.54], [-3.1, 6.99, 35.52], [-3.92, 5.82, 33.56], [-2.34, 8.11, 33.55], [-3.1, 3.58, 33.6], [-0.7, 6.94, 31.67], [-2.24, 4.73, 31.57], [-3.12, 6.98, 31.62], [-3.87, 5.86, 29.39], [-2.35, 8.12, 29.62], [-3.31, 3.67, 29.94], [-0.68, 7.01, 39.38], [0.89, 2.44, 39.38], [0.1, 4.72, 39.4], [-0.7, 3.59, 37.47], [0.9, 5.85, 37.46], [0.1, 1.33, 37.5], [2.5, 4.72, 35.54], [-2.3, 4.72, 35.54], [0.1, 4.72, 35.52], [-0.7, 3.58, 33.56], [0.91, 5.85, 33.59], [0.1, 1.33, 33.57], [2.46, 4.8, 31.57], [0.96, 2.5, 31.56], [0.12, 4.7, 31.65], [-0.13, 3.72, 29.24], [-2.14, 1.75, 29.44], [0.19, 1.29, 29.74]], "largest_force_eV_per_A": 0.022}, "notes_on_the_results": {"warnings": ["The crystals have begun to react or mix, and the values include that. These atoms have lost at least half of their shortest bonds to their own crystal, and are bonded to the other: 1 B of BP (from P to Ir)."]}, "run_times": ["structure search with the learned potential PET-MAD and D3 (120 atoms): 438 s on 16 vCPUs (AMD EPYC).", "r²SCAN+rVV10 potentials and edges of a bulk crystal in our DFT code (2 atoms): 6 s on 16 vCPUs (Intel Xeon).", "HSE06 band edges of a bulk crystal in our DFT code (2 atoms): 7 s on 16 vCPUs (Intel Xeon).", "r²SCAN+rVV10 relaxation of a slab in our DFT code, 3 runs (36 to 120 atoms): 58 to 182 s each on 16 vCPUs (AMD EPYC).", "r²SCAN+rVV10 single point of a slab in our DFT code, 3 runs (36 to 120 atoms): 40 to 169 s each on 16 vCPUs (AMD EPYC)."]}